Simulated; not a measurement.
{"series": "added HX (5.8 per nm², or 8/7 for each (1×1) cell of the unreconstructed face), on hydroxylated α-Al₂O₃(0001), with 15.3 bridging OH per nm²", "what_changes": "the halogen X", "about": "These values are gathered from the members' own records, and the series may have further members that aren't given here. A pair of members is compared in the methods that have both. The methods disagree on it if two put it in opposite orders, each by more than any stated margin, and it's otherwise too close to tell if one is within that margin. Signs are counted likewise. A percentage is null where the mean size is within the margin. Agreement between methods doesn't show that they're right.", "quantities": [{"quantity": "the mean energy of HX(g) → HX(surface, split or whole), in eV", "methods_and_checks": ["r²SCAN+rVV10, on the lowest structures that a search on learned potentials and DFT's relaxations found. A mean or a change counts from the starting surface. RPBE, rev-vdW-DF2 and HSE06 are single points on the r²SCAN+rVV10 structures and lattice, and of those only rev-vdW-DF2 has dispersion. The cell keeps the untreated lattice, so a modified layer can be strained. Energies have no zero-point, thermal or spin–orbit terms, and none is a barrier. These values haven't been checked against measurements."], "members": [{"member": "F", "note": "Back bonds broken in the cell: 16 (16 of them to the starting surface's bridging OH, NHₓ or F). Added atoms that lie beneath a neighbour, other than H on N, O or a halogen: 0. Still whole: 0 of the 8 HF. Formed, and still on the surface: 8 H₂O.", "r²SCAN+rVV10": -1.32, "RPBE": -1.04, "rev-vdW-DF2": -1.23, "HSE06": -1.16}, {"member": "Cl", "note": "The added atoms lie on the surface, and break none of its back bonds. Still whole: 4 of the 8 HCl. Formed, and still on the surface: 4 H₂O (4 bonded to an atom of the surface).", "r²SCAN+rVV10": -0.69, "RPBE": -0.22, "rev-vdW-DF2": -0.65, "HSE06": -0.44}], "agreement": {"margin": 0.03, "all methods": {"on_each_member's_sign": {"agree": 2, "disagree": 0}, "on_each_pair's_order": {"agree": 1, "disagree": 0}}, "RPBE against r²SCAN+rVV10": {"on_each_member's_sign": {"agree": 2, "disagree": 0}, "on_each_pair's_order": {"agree": 1, "disagree": 0}, "mean_difference": 0.375, "mean_absolute_difference_as_percent_of_the_mean_size": 37.3, "mean_absolute_difference_in_changes_between_members_as_percent_of_their_mean_size": 30.2}, "rev-vdW-DF2 against r²SCAN+rVV10": {"on_each_member's_sign": {"agree": 2, "disagree": 0}, "on_each_pair's_order": {"agree": 1, "disagree": 0}, "mean_difference": 0.065, "mean_absolute_difference_as_percent_of_the_mean_size": 6.5, "mean_absolute_difference_in_changes_between_members_as_percent_of_their_mean_size": 7.9}, "HSE06 against r²SCAN+rVV10": {"on_each_member's_sign": {"agree": 2, "disagree": 0}, "on_each_pair's_order": {"agree": 1, "disagree": 0}, "mean_difference": 0.205, "mean_absolute_difference_as_percent_of_the_mean_size": 20.4, "mean_absolute_difference_in_changes_between_members_as_percent_of_their_mean_size": 14.3}}}, {"quantity": "the rise of the vacuum level over the slab's inside, in eV", "methods_and_checks": [{"for": ["F"], "about": "r²SCAN+rVV10, on the lowest structures that a search on learned potentials and DFT's relaxations found. A mean or a change counts from the starting surface. RPBE, rev-vdW-DF2 and HSE06 are single points on the r²SCAN+rVV10 structures and lattice, and of those only rev-vdW-DF2 has dispersion. The cell keeps the untreated lattice, so a modified layer can be strained. Energies have no zero-point, thermal or spin–orbit terms, and none is a barrier. These values haven't been checked against measurements. A rebuilt layer's shift of levels depends on the structure that its search ended in, which all the methods share. In 76 such layers a second search moved it by a mean 22% (0.24 eV) in r²SCAN+rVV10, and by up to 2 eV, with a change of sign. It moved 78 plain overlayers' shifts by a mean 4%, and seven of those by 0.05 to 0.5 eV."}, {"for": ["Cl"], "about": "r²SCAN+rVV10, on the lowest structures that a search on learned potentials and DFT's relaxations found. A mean or a change counts from the starting surface. RPBE, rev-vdW-DF2 and HSE06 are single points on the r²SCAN+rVV10 structures and lattice, and of those only rev-vdW-DF2 has dispersion. The cell keeps the untreated lattice, so a modified layer can be strained. Energies have no zero-point, thermal or spin–orbit terms, and none is a barrier. These values haven't been checked against measurements."}], "members": [{"member": "F", "r²SCAN+rVV10": 1.42, "RPBE": 1.37, "rev-vdW-DF2": 1.36, "HSE06": 1.49}, {"member": "Cl", "r²SCAN+rVV10": 3.33, "RPBE": 3.3, "rev-vdW-DF2": 3.19, "HSE06": 3.44}], "agreement": {"margin": 0.03, "all methods": {"on_each_member's_sign": {"agree": 2, "disagree": 0}, "on_each_pair's_order": {"agree": 1, "disagree": 0}}, "RPBE against r²SCAN+rVV10": {"on_each_member's_sign": {"agree": 2, "disagree": 0}, "on_each_pair's_order": {"agree": 1, "disagree": 0}, "mean_difference": -0.04, "mean_absolute_difference_as_percent_of_the_mean_size": 1.7, "mean_absolute_difference_in_changes_between_members_as_percent_of_their_mean_size": 1.0}, "rev-vdW-DF2 against r²SCAN+rVV10": {"on_each_member's_sign": {"agree": 2, "disagree": 0}, "on_each_pair's_order": {"agree": 1, "disagree": 0}, "mean_difference": -0.1, "mean_absolute_difference_as_percent_of_the_mean_size": 4.2, "mean_absolute_difference_in_changes_between_members_as_percent_of_their_mean_size": 4.2}, "HSE06 against r²SCAN+rVV10": {"on_each_member's_sign": {"agree": 2, "disagree": 0}, "on_each_pair's_order": {"agree": 1, "disagree": 0}, "mean_difference": 0.09, "mean_absolute_difference_as_percent_of_the_mean_size": 3.8, "mean_absolute_difference_in_changes_between_members_as_percent_of_their_mean_size": 2.1}}}, {"quantity": "the energy to take off AlX₃(g), in eV", "methods_and_checks": ["r²SCAN+rVV10. Each value is one local removal from the lowest structure that a search found, with ligands from within 5 Å. What stays behind was only relaxed, so a value is an upper bound, and can jump by several eV between members with the atom that was within reach and how well its hole heals. All the methods share those structures, so their agreement doesn't make such a jump a trend in etching. None has been checked against a measurement. RPBE, rev-vdW-DF2 and HSE06 are single points on the r²SCAN+rVV10 structures and lattice, and of those only rev-vdW-DF2 has dispersion. The cell keeps the untreated lattice, so a modified layer can be strained. Energies have no zero-point, thermal or spin–orbit terms, and none is a barrier."], "members": [{"member": "F", "note": "Bonds cut: 5 Al–O and 5 Al–F. It had 1 of its 3 ligands, and took 2 from other atoms.", "r²SCAN+rVV10": 4.85, "RPBE": 2.67, "rev-vdW-DF2": 4.13, "HSE06": 3.89}, {"member": "Cl", "note": "Bonds cut: 6 Al–O and 2 Cl–H. It had none of its 3 ligands, and took 3 from other atoms.", "r²SCAN+rVV10": 3.8, "RPBE": 1.82, "rev-vdW-DF2": 3.62, "HSE06": 2.88}], "agreement": {"margin": 0.03, "all methods": {"on_each_member's_sign": {"agree": 2, "disagree": 0}, "on_each_pair's_order": {"agree": 1, "disagree": 0}}, "RPBE against r²SCAN+rVV10": {"on_each_member's_sign": {"agree": 2, "disagree": 0}, "on_each_pair's_order": {"agree": 1, "disagree": 0}, "mean_difference": -2.08, "mean_absolute_difference_as_percent_of_the_mean_size": 48.1, "mean_absolute_difference_in_changes_between_members_as_percent_of_their_mean_size": 19.0}, "rev-vdW-DF2 against r²SCAN+rVV10": {"on_each_member's_sign": {"agree": 2, "disagree": 0}, "on_each_pair's_order": {"agree": 1, "disagree": 0}, "mean_difference": -0.45, "mean_absolute_difference_as_percent_of_the_mean_size": 10.4, "mean_absolute_difference_in_changes_between_members_as_percent_of_their_mean_size": 51.4}, "HSE06 against r²SCAN+rVV10": {"on_each_member's_sign": {"agree": 2, "disagree": 0}, "on_each_pair's_order": {"agree": 1, "disagree": 0}, "mean_difference": -0.94, "mean_absolute_difference_as_percent_of_the_mean_size": 21.7, "mean_absolute_difference_in_changes_between_members_as_percent_of_their_mean_size": 3.8}}}, {"quantity": "the energy to take off H₂O(g), in eV", "methods_and_checks": ["r²SCAN+rVV10. Each value is one local removal from the lowest structure that a search found, with ligands from within 5 Å. What stays behind was only relaxed, so a value is an upper bound, and can jump by several eV between members with the atom that was within reach and how well its hole heals. All the methods share those structures, so their agreement doesn't make such a jump a trend in etching. None has been checked against a measurement. RPBE, rev-vdW-DF2 and HSE06 are single points on the r²SCAN+rVV10 structures and lattice, and of those only rev-vdW-DF2 has dispersion. The cell keeps the untreated lattice, so a modified layer can be strained. Energies have no zero-point, thermal or spin–orbit terms, and none is a barrier."], "members": [{"member": "F", "note": "Bonds cut: none. It had 2 of its 2 ligands already.", "r²SCAN+rVV10": 0.85, "RPBE": 0.39, "rev-vdW-DF2": 0.78, "HSE06": 0.61}, {"member": "Cl", "note": "Bonds cut: 2 Al–O. It had 2 of its 2 ligands already.", "r²SCAN+rVV10": 1.39, "RPBE": 0.92, "rev-vdW-DF2": 1.35, "HSE06": 1.09}], "agreement": {"margin": 0.03, "all methods": {"on_each_member's_sign": {"agree": 2, "disagree": 0}, "on_each_pair's_order": {"agree": 1, "disagree": 0}}, "RPBE against r²SCAN+rVV10": {"on_each_member's_sign": {"agree": 2, "disagree": 0}, "on_each_pair's_order": {"agree": 1, "disagree": 0}, "mean_difference": -0.465, "mean_absolute_difference_as_percent_of_the_mean_size": 41.5, "mean_absolute_difference_in_changes_between_members_as_percent_of_their_mean_size": 1.9}, "rev-vdW-DF2 against r²SCAN+rVV10": {"on_each_member's_sign": {"agree": 2, "disagree": 0}, "on_each_pair's_order": {"agree": 1, "disagree": 0}, "mean_difference": -0.055, "mean_absolute_difference_as_percent_of_the_mean_size": 4.9, "mean_absolute_difference_in_changes_between_members_as_percent_of_their_mean_size": 5.6}, "HSE06 against r²SCAN+rVV10": {"on_each_member's_sign": {"agree": 2, "disagree": 0}, "on_each_pair's_order": {"agree": 1, "disagree": 0}, "mean_difference": -0.27, "mean_absolute_difference_as_percent_of_the_mean_size": 24.1, "mean_absolute_difference_in_changes_between_members_as_percent_of_their_mean_size": 11.1}}}]}